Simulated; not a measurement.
{"formula": "Ba2LaGaS5", "space_group": "P-1", "property": "infrared spectrum", "method": {"name": "r²SCAN+rVV10, from the harmonic vibrations at Γ and the Born charges, with the response to a field in r²SCAN", "program": "dft", "known_error": "In our tests of r²SCAN on 200 measured infrared and Raman lines of 41 crystals, half of the frequencies were within 1.6% and nine in ten within 7%, soft ones worst, but no intensity was compared with a measurement."}, "notes": ["By symmetry, the optical modes are 27Ag, seen in Raman spectra alone; and 24Au, seen in infrared spectra alone.", "Only a few kinds of bond are examined in naming a mode's motion, so it may also stretch others.", "The lines are at their harmonic, transverse frequencies. Stability away from Γ wasn't calculated. Intensities are areas, averaged over directions and for a mole of the formula as it's written. A relative one has the largest as 100, and is null where symmetry forbids the line. Only the main shares of the kinetic energy are given.", "The remaining notes are on the crystal's structure and ground state.", "The gap in r²SCAN+rVV10 is typically 20 to 30% too narrow, by our tests."], "structure": {"cell": {"a": 7.063, "b": 8.651, "c": 9.284, "alpha": 104.33, "beta": 102.83, "gamma": 108.19}, "sites": [["Ba", "2i", 0.1314, 0.4761, 0.2994], ["Ba", "2i", 0.1744, 0.9946, 0.3028], ["La", "2i", 0.4925, 0.2317, 0.9945], ["Ga", "2i", 0.3006, 0.3681, 0.6823], ["S", "2i", -0.0093, 0.2366, 0.4912], ["S", "2i", 0.1952, 0.9045, 0.9482], ["S", "2i", 0.2, 0.4014, 0.9094], ["S", "2i", 0.4788, 0.6383, 0.6822], ["S", "2i", 0.4893, 0.1959, 0.6761]], "relaxed_in": "r²SCAN+rVV10", "starting_structure": "a guess, made by putting other elements into another crystal's structure, and relaxing or resizing it with learned potentials"}, "values": {"infrared_active_lines": 24, "strongest_line_cm-1": 199, "its_intensity_km_per_mol": 540, "total_intensity_km_per_mol": 3291, "highest_polar_longitudinal_frequency_cm-1": 389, "lines": [{"frequency_cm-1": 52, "symmetry": "Ag", "relative_intensity": null, "raman_active": true, "kinetic_energy": "Ba 74%, La 16%"}, {"frequency_cm-1": 59, "symmetry": "Au", "relative_intensity": 2, "raman_active": false, "kinetic_energy": "Ba 80%"}, {"frequency_cm-1": 62, "symmetry": "Ag", "relative_intensity": null, "raman_active": true, "kinetic_energy": "Ba 78%"}, {"frequency_cm-1": 67, "symmetry": "Au", "relative_intensity": 4, "raman_active": false, "kinetic_energy": "Ba 68%, La 17%"}, {"frequency_cm-1": 71, "symmetry": "Ag", "relative_intensity": null, "raman_active": true, "kinetic_energy": "Ba 50%, La 23%, S 16%"}, {"frequency_cm-1": 73, "symmetry": "Ag", "relative_intensity": null, "raman_active": true, "kinetic_energy": "Ba 61%, La 17%"}, {"frequency_cm-1": 74, "symmetry": "Ag", "relative_intensity": null, "raman_active": true, "kinetic_energy": "Ba 94%"}, {"frequency_cm-1": 75, "symmetry": "Au", "relative_intensity": 1, "raman_active": false, "kinetic_energy": "Ba 53%, La 37%"}, {"frequency_cm-1": 83, "symmetry": "Ag", "relative_intensity": null, "raman_active": true, "kinetic_energy": "La 62%, S 15%"}, {"frequency_cm-1": 88, "symmetry": "Au", "relative_intensity": 8, "raman_active": false, "kinetic_energy": "Ba 64%, La 15%"}, {"frequency_cm-1": 90, "symmetry": "Ag", "relative_intensity": null, "raman_active": true, "kinetic_energy": "Ba 76%"}, {"frequency_cm-1": 94, "symmetry": "Au", "relative_intensity": 2, "raman_active": false, "kinetic_energy": "La 42%, Ba 27%, S 19%"}, {"frequency_cm-1": 95, "symmetry": "Ag", "relative_intensity": null, "raman_active": true, "kinetic_energy": "Ba 45%, La 35%"}, {"frequency_cm-1": 106, "symmetry": "Ag", "relative_intensity": null, "raman_active": true, "kinetic_energy": "Ga 37%, S 31%, Ba 21%"}, {"frequency_cm-1": 109, "symmetry": "Au", "relative_intensity": 4, "raman_active": false, "kinetic_energy": "Ba 83%"}, {"frequency_cm-1": 114, "symmetry": "Au", "relative_intensity": 35, "raman_active": false, "kinetic_energy": "Ba 41%, Ga 31%, S 26%"}, {"frequency_cm-1": 120, "symmetry": "Au", "relative_intensity": 29, "raman_active": false, "kinetic_energy": "Ga 37%, S 29%, Ba 27%"}, {"frequency_cm-1": 121, "symmetry": "Ag", "relative_intensity": null, "raman_active": true, "kinetic_energy": "Ga 34%, Ba 33%, S 28%"}, {"frequency_cm-1": 124, "symmetry": "Ag", "relative_intensity": null, "raman_active": true, "kinetic_energy": "Ga 40%, S 32%, Ba 18%", "motion": "shifts GaS₄ groups"}, {"frequency_cm-1": 131, "symmetry": "Au", "relative_intensity": 7, "raman_active": false, "kinetic_energy": "Ga 39%, La 34%, S 25%"}, {"frequency_cm-1": 142, "symmetry": "Ag", "relative_intensity": null, "raman_active": true, "kinetic_energy": "S 61%, La 32%"}, {"frequency_cm-1": 151, "symmetry": "Ag", "relative_intensity": null, "raman_active": true, "kinetic_energy": "S 77%"}, {"frequency_cm-1": 152, "symmetry": "Au", "relative_intensity": 10, "raman_active": false, "kinetic_energy": "S 92%", "motion": "turns GaS₄ groups"}, {"frequency_cm-1": 153, "symmetry": "Ag", "relative_intensity": null, "raman_active": true, "kinetic_energy": "S 58%, La 23%"}, {"frequency_cm-1": 159, "symmetry": "Au", "relative_intensity": 18, "raman_active": false, "kinetic_energy": "S 93%"}, {"frequency_cm-1": 169, "symmetry": "Au", "relative_intensity": 17, "raman_active": false, "kinetic_energy": "S 88%", "motion": "turns GaS₄ groups"}, {"frequency_cm-1": 172, "symmetry": "Ag", "relative_intensity": null, "raman_active": true, "kinetic_energy": "S 90%"}, {"frequency_cm-1": 179, "symmetry": "Au", "relative_intensity": 9, "raman_active": false, "kinetic_energy": "S 90%", "motion": "turns GaS₄ groups"}, {"frequency_cm-1": 188, "symmetry": "Ag", "relative_intensity": null, "raman_active": true, "kinetic_energy": "S 91%", "motion": "turns GaS₄ groups"}, {"frequency_cm-1": 189, "symmetry": "Au", "relative_intensity": 46, "raman_active": false, "kinetic_energy": "S 83%", "motion": "bends GaS₄ groups"}, {"frequency_cm-1": 193, "symmetry": "Ag", "relative_intensity": null, "raman_active": true, "kinetic_energy": "S 93%", "motion": "turns GaS₄ groups"}, {"frequency_cm-1": 199, "symmetry": "Au", "relative_intensity": 100, "raman_active": false, "kinetic_energy": "S 82%", "motion": "stretches La–S"}, {"frequency_cm-1": 211, "symmetry": "Au", "relative_intensity": 20, "raman_active": false, "kinetic_energy": "S 91%", "motion": "bends GaS₄ groups"}, {"frequency_cm-1": 211, "symmetry": "Ag", "relative_intensity": null, "raman_active": true, "kinetic_energy": "S 93%", "motion": "stretches La–S"}, {"frequency_cm-1": 214, "symmetry": "Ag", "relative_intensity": null, "raman_active": true, "kinetic_energy": "S 89%", "motion": "bends GaS₄ groups"}, {"frequency_cm-1": 219, "symmetry": "Au", "relative_intensity": 37, "raman_active": false, "kinetic_energy": "S 90%", "motion": "stretches La–S"}, {"frequency_cm-1": 219, "symmetry": "Au", "relative_intensity": 76, "raman_active": false, "kinetic_energy": "S 79%, La 17%", "motion": "bends GaS₄ groups"}, {"frequency_cm-1": 229, "symmetry": "Ag", "relative_intensity": null, "raman_active": true, "kinetic_energy": "S 85%", "motion": "bends GaS₄ groups"}, {"frequency_cm-1": 231, "symmetry": "Ag", "relative_intensity": null, "raman_active": true, "kinetic_energy": "S 91%", "motion": "bends GaS₄ groups"}, {"frequency_cm-1": 236, "symmetry": "Au", "relative_intensity": 61, "raman_active": false, "kinetic_energy": "S 84%", "motion": "bends GaS₄ groups"}, {"frequency_cm-1": 241, "symmetry": "Ag", "relative_intensity": null, "raman_active": true, "kinetic_energy": "S 93%", "motion": "stretches La–S"}, {"frequency_cm-1": 268, "symmetry": "Ag", "relative_intensity": null, "raman_active": true, "kinetic_energy": "S 99%", "motion": "bends GaS₄ groups"}, {"frequency_cm-1": 268, "symmetry": "Au", "relative_intensity": 5, "raman_active": false, "kinetic_energy": "S 97%", "motion": "stretches La–S"}, {"frequency_cm-1": 285, "symmetry": "Au", "relative_intensity": 26, "raman_active": false, "kinetic_energy": "S 78%, Ga 21%", "motion": "stretches Ga–S antisymmetrically"}, {"frequency_cm-1": 293, "symmetry": "Ag", "relative_intensity": null, "raman_active": true, "kinetic_energy": "S 76%, Ga 22%", "motion": "stretches Ga–S antisymmetrically"}, {"frequency_cm-1": 320, "symmetry": "Au", "relative_intensity": 36, "raman_active": false, "kinetic_energy": "S 80%, Ga 20%", "motion": "stretches Ga–S"}, {"frequency_cm-1": 324, "symmetry": "Ag", "relative_intensity": null, "raman_active": true, "kinetic_energy": "S 89%", "motion": "stretches Ga–S"}, {"frequency_cm-1": 327, "symmetry": "Ag", "relative_intensity": null, "raman_active": true, "kinetic_energy": "S 67%, Ga 31%", "motion": "stretches Ga–S antisymmetrically"}, {"frequency_cm-1": 329, "symmetry": "Au", "relative_intensity": 32, "raman_active": false, "kinetic_energy": "S 80%, Ga 20%", "motion": "stretches Ga–S"}, {"frequency_cm-1": 375, "symmetry": "Ag", "relative_intensity": null, "raman_active": true, "kinetic_energy": "S 72%, Ga 28%", "motion": "stretches Ga–S antisymmetrically"}, {"frequency_cm-1": 378, "symmetry": "Au", "relative_intensity": 24, "raman_active": false, "kinetic_energy": "S 72%, Ga 28%", "motion": "stretches Ga–S antisymmetrically"}]}, "ground_state": {"method": "r²SCAN+rVV10", "program": "dft", "energy_above_hull_meV_per_atom": 12, "magnetic_order": "none"}, "notes_on_the_results": {"notes": ["The Born charges, as means over directions and each element's atoms, are 2.73 for Ba, 3.70 for La, 2.24 for Ga and −2.28 for S. A line's dipole needn't follow from the mean Born charges, since their principal values run from 2.90 to 4.59 for La and from −3.24 to −1.62 for S.", "The remaining notes are on the crystal's structure and ground state.", "The crystal lies 12 meV per atom above another structure of this formula, one from our own calculations in space group Ima2."]}, "run_times": {"this_property": ["r²SCAN+rVV10 finite-difference Γ-point phonons with their ground state (18 atoms, 36 k-points): 7.7 min on 16 vCPUs (AMD EPYC).", "r²SCAN DFPT permittivity and Born charges with their ground state (18 atoms, 36 k-points, further k-points of its own for the field's response): 31 s on 16 vCPUs (AMD EPYC).", "Together these used 2.2 vCPU-hours."]}}